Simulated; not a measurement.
{"film": "amorphous In–Ga oxide (In:Ga = 1:5)", "defect": "an oxygen vacancy", "series": "Oxygen vacancies in amorphous In–Ga oxide (In:Ga = 1:5), from site to site", "method": "Plane-wave PAW DFT in our DFT code, at the one k-point (¼, ¼, ¼) and at the film's own fixed lattice. r²SCAN found the structures, with the middle of a smooth cutoff at 330 eV in the searches and then at 540 eV. HSE06, DD-PBE0 and HISS are single points at those structures, at 510 eV. DD-PBE0 has 1/ε∞ = 0.298 of exact exchange, by the film's calculated ε∞, and HISS is a double range-separated hybrid. An even number of electrons was relaxed without spin, and then tested for a lower magnetic state in r²SCAN, but in the hybrids only at saddles with a narrow gap. \"HSE06, relaxed\" is no single point, but has each structure converged again in HSE06. At each charge DFT relaxed starting structures about the site, and for a full shell that stayed there a learned potential proposed more. The lowest form at the site was taken, which needn't be the lowest in the cell. Where hops were searched, it then settled, step by step, into any lower minimum that it reaches with its electrons kept, either over less than 0.2 eV or, if that minimum is no hop away, by a way no higher than its lowest hop. Values are for the settled form unless they say otherwise. A vacancy lies at that O site of the perfect film which is left over when all O are matched to those by the least movement, so it can move while trapped electrons stay on some of the same metals. An ionised one often settles at another site, and its main level then includes that move. Annealing, which wasn't done, would let an ionised one find lower sites and the glass close up further about it, and so raise its levels. A hop moves an O or H by over 1.5 Å to another site, or changes what an H is bonded to. It keeps any trapped electrons at every minimum and saddle on its way, and in r²SCAN has a barrier back of at least 0.15 eV. Its barrier is r²SCAN's highest saddle over the start, with no zero-point energy or correction for images. Where it has several, those within 0.1 eV of that one were tested too, and some lower ones, as where its prefactor is large. Its rate adds the waiting time over any of them that lengthens the wait by a quarter or more in some method. An untested one may still be the slowest. A rate is along that one way, and counts no time in any minimum but the start. A hop's end may fall further. A single hop may be undone, so these aren't the activation energies of diffusion. Climbing-image nudged elastic bands (NEBs) ran towards the likeliest neighbouring minima. A saddle was sought at each hump, and any that converged was relaxed down both sides, until saddles, or NEBs with no hump, joined the two ends, or a few rounds had run. The lowest hops found are given, with each sort of end in turn. Rates are from harmonic transition-state theory with quantum modes and no thermal expansion, times Skodje and Truhlar's tunnelling factor for a parabolic barrier. A prefactor is one saddle's rate divided by exp(−barrier/kT), so it includes the zero-point energy, which the barrier leaves out. Every method's rate has r²SCAN's prefactor, in which any other mode within 15 cm⁻¹ of zero counts as 15. The modes are the whole cell's, at the lower cutoff. Structures and charges are r²SCAN's. In, Ga and Zn count as bonded to O within 2.65, 2.35 and 2.5 Å, and to H within 2.45, 2.2 and 2.25. A bond to O is broken or made if it passes that by 0.15 Å on both sides. Coordinates are in Å from the O, the vacant site, the H or the middle of two H.", "film's_making": "The film is modelled by 8 cubic, periodic and stoichiometric cells of 180 atoms, with no surface and no hydrogen of their own. A learned potential cooled each from a melt, at 10 K/ps from 1,900 to 700 K, at no pressure. r²SCAN relaxed the cells to zero pressure, though a cube keeps a shear stress of about 1 GPa, and aged them: it put a vacancy (neutral, and +2) or a proton at each O, or a hydride beside each metal atom, relaxed, undid that and relaxed again, and kept any form that was over 0.04 eV lower with no O–O or metal–metal bond. A wider search can still find lower ones. A sputtered or ALD film isn't made so, and its structure may differ.", "known_errors": "At 34 sites r²SCAN's search was repeated with twice the effort and another seed. Of their 50 lowest barriers, 37 stayed within 0.05 eV. The rest moved by a median of 24%, and three several-fold, mostly as the defect began in another form. At the full cutoff and with opposite finite differences, 12 hops' r²SCAN prefactors moved by 0.08 of a decade (root mean square; 20%), but the harmonic approximation itself wasn't tested. Converged again in cells eight times as large, in r²SCAN at the lower cutoff, 61 barriers moved by 0.10 eV (root mean square; 12% of their mean), and most where the defect rearranges the film widely. Nine more had saddles whose filled level lay over r²SCAN's conduction edge or within 0.3 eV of it, and at least four of those ionised. Even with their electrons kept at the defect, the nine fell by 25% on average (17% in HSE06 at those structures), and two by over 75%. At the same structures, 31 r²SCAN barriers differed in VASP by 0.05 eV (root mean square; 6%). Against the RPA at the same structures, 36 barriers of defects with H were on average 12% lower in r²SCAN, and 7 to 8% in HSE06 and DD-PBE0, while HISS's scattered by 12%. For 24 of bare vacancies, the root mean square difference was 5% in HSE06 and DD-PBE0, 10% in r²SCAN and 14% in HISS. ", "lab_check": "We found no measured barrier or rate that is known to be this defect's, so these values are unchecked. Models of films' anneals and transistors' drift that were built on like calculations have missed their tests against measurements.", "cell": {"atoms": "In12 Ga60 O108", "side_Å": 12.98, "film's_density_g/cm³": 5.5}, "site": "cell 2, site 177 (InGa2), an O that was chosen at random, apart from its cell's others", "charges": [{"charge": "+2", "start": {"vacant_O_site_in_the_perfect_film,_which_isn't_the_chosen_one": {"its_metals_(and_how_many_O_each_has)": "Ga at 1.85 Å (4 O), Ga at 1.92 Å (6 O), Ga at 2.03 Å (5 O)", "Bader_charge_e": -1.34, "electron's_potential_energy_over_the_mean_at_O_eV": 0.34}}, "search": "24 relaxations at neighbouring places, 93 NEBs and 116 saddles", "hops": [{"hop": "the vacancy moves", "saddles_on_the_way": 3, "at_the_highest": "a rearrangement on the way", "film's_change": {"furthest_move": "O by 3.23 Å", "move_over_0.5_Å": "3 O and 3 Ga", "bonds_broken": "5 Ga–O", "bonds_made": "2 In–O and 8 Ga–O"}, "saddle": {"its_unstable_mode_moves_most": "O", "moving_O's_metals": "Ga at 1.84 Å (4 O), Ga at 1.91 Å (4 O), Ga at 2.31 Å (5 O)", "atoms_within_3.5_Å_of_the_moving_O_xyz": "O 0.00 0.00 0.00; Ga -0.62 -1.07 1.37; Ga -1.31 -0.38 -1.34; Ga -1.10 2.00 0.34; Ga 1.83 -1.67 -0.09; O -2.34 0.89 -0.52; O 0.01 -0.11 2.80; O 0.82 -2.33 1.39; O -1.10 -2.21 -1.55; O -0.09 2.75 -0.99; O 1.67 -1.43 -1.94; O 2.21 1.94 0.68; O -0.67 0.27 -2.95; O -2.17 -1.94 0.91; Ga 1.78 2.68 -0.90; O -0.55 2.63 2.00; O 2.11 1.46 -2.20", "imaginary_wavenumber_cm⁻¹": 152}, "end": {"metals_about_the_emptied_site": "Ga3"}, "end_over_the_start_eV": {"r²SCAN": -1.37, "HSE06": -1.23, "DD-PBE0": -1.17, "HISS": -1.06, "HSE06, relaxed": -1.23}, "barrier_eV": {"r²SCAN": 0.71, "HSE06": 0.84, "DD-PBE0": 0.9, "HISS": 1.03, "HSE06, relaxed": 0.84}, "barrier's_range_across_methods": {"eV": 0.33, "percent_of_their_mean": 38}, "repeats": [{"method": "Exact exchange with RPA correlation in our DFT code, on r²SCAN's orbitals, with a screening cutoff of 200 eV and at the same k-point and structures. The program warns of so coarse a mesh, but in one InGaZnO₄ cell a 2×2×2 one moved a level and two barriers by under 0.01 eV (about 1% of a barrier).", "barrier_eV": 0.83}], "zero-point_change_eV": -0.05, "other_saddles_that_slow_it": [{"over_r²SCAN's_highest_eV": {"r²SCAN": -0.08, "HSE06": 0.0, "DD-PBE0": 0.05, "HISS": 0.17}, "imaginary_wavenumber_cm⁻¹": 66, "zero-point_change_eV": -0.1, "prefactor_THz": {"100 °C": 140.0, "250 °C": 90.0, "400 °C": 73.0}}], "rates": {"100 °C": {"prefactor_THz": 52.0, "log10_of_the_rate_per_second": {"r²SCAN": 4.1, "HSE06": 2.2, "DD-PBE0": 1.2, "HISS": -2.1, "HSE06, relaxed": 2.2}, "range_in_decades": 6.2}, "250 °C": {"prefactor_THz": 43.0, "log10_of_the_rate_per_second": {"r²SCAN": 6.8, "HSE06": 5.4, "DD-PBE0": 4.6, "HISS": 2.3, "HSE06, relaxed": 5.4}, "range_in_decades": 4.4}, "400 °C": {"prefactor_THz": 40.0, "log10_of_the_rate_per_second": {"r²SCAN": 8.2, "HSE06": 7.1, "DD-PBE0": 6.5, "HISS": 4.8, "HSE06, relaxed": 7.1}, "range_in_decades": 3.4}}, "notes": ["Its rates count the other saddle given too, while the barrier and the prefactor beside them are those of r²SCAN's highest alone. A height over it is from single points at both saddles, as the search left them, with spin tested only at a narrow gap. Relaxed HSE06 takes HSE06's."]}, {"hop": "the vacancy moves", "saddles_on_the_way": 3, "at_the_highest": "a rearrangement on the way", "film's_change": {"furthest_move": "O by 1.88 Å", "move_over_0.5_Å": "5 O and 5 Ga", "bonds_broken": "1 In–O and 4 Ga–O", "bonds_made": "6 Ga–O"}, "saddle": {"its_unstable_mode_moves_most": "O", "moving_O's_metals": "Ga at 1.79 Å (4 O), Ga at 1.83 Å (5 O)", "atoms_within_3.5_Å_of_the_moving_O_xyz": "O 0.00 0.00 0.00; Ga -0.48 1.65 0.50; Ga -0.85 -1.51 0.59; O -0.47 -2.18 -1.16; Ga -0.77 -0.84 -2.37; O 0.01 2.44 -1.12; O 0.54 -2.05 1.86; Ga 2.18 -1.49 1.22; O 0.61 2.02 2.05; O -2.19 1.54 1.33; O -2.82 -0.99 -0.19; O 2.66 0.62 -1.37; O -1.96 -1.27 2.08; Ga 1.43 1.52 -2.41; O 0.42 0.21 -3.23; O 2.43 -2.18 -0.43", "imaginary_wavenumber_cm⁻¹": 113}, "end": {"metals_about_the_emptied_site": "Ga3"}, "end_over_the_start_eV": {"r²SCAN": 0.34, "HSE06": 0.43, "DD-PBE0": 0.45, "HISS": 0.54, "HSE06, relaxed": 0.42}, "barrier_eV": {"r²SCAN": 0.75, "HSE06": 0.83, "DD-PBE0": 0.86, "HISS": 0.96, "HSE06, relaxed": 0.83}, "barrier's_range_across_methods": {"eV": 0.21, "percent_of_their_mean": 24}, "zero-point_change_eV": -0.05, "rates": {"100 °C": {"prefactor_THz": 150.0, "log10_of_the_rate_per_second": {"r²SCAN": 4.0, "HSE06": 2.9, "DD-PBE0": 2.5, "HISS": 1.3, "HSE06, relaxed": 2.9}, "range_in_decades": 2.8}, "250 °C": {"prefactor_THz": 130.0, "log10_of_the_rate_per_second": {"r²SCAN": 6.9, "HSE06": 6.1, "DD-PBE0": 5.8, "HISS": 4.9, "HSE06, relaxed": 6.1}, "range_in_decades": 2.0}, "400 °C": {"prefactor_THz": 120.0, "log10_of_the_rate_per_second": {"r²SCAN": 8.5, "HSE06": 7.9, "DD-PBE0": 7.6, "HISS": 6.9, "HSE06, relaxed": 7.9}, "range_in_decades": 1.5}}}, {"hop": "the vacancy moves", "saddles_on_the_way": 3, "film's_change": {"furthest_move": "O by 1.98 Å", "move_over_0.5_Å": "2 O and 1 Ga", "bonds_broken": "4 Ga–O", "bonds_made": "1 In–O and 1 Ga–O"}, "saddle": {"its_unstable_mode_moves_most": "O", "moving_O's_metals": "Ga at 1.76 Å (5 O), Ga at 1.78 Å (4 O)", "atoms_within_3.5_Å_of_the_moving_O_xyz": "O 0.00 0.00 0.00; Ga 0.00 0.52 -1.68; Ga 0.83 0.63 1.44; O -1.14 -1.37 -1.96; O -1.12 -2.14 1.12; Ga -0.66 -2.51 -0.62; O 1.23 -0.94 2.28; O 2.38 1.40 0.47; O -1.79 1.20 -1.81; O 0.75 2.19 -2.15; O -0.13 1.71 2.68; Ga -2.23 2.40 -0.40; O 0.54 0.08 -3.42; Ga 0.35 -2.70 2.20", "imaginary_wavenumber_cm⁻¹": 104}, "end": {"metals_about_the_emptied_site": "Ga3"}, "end_over_the_start_eV": {"r²SCAN": 0.25, "HSE06": 0.22, "DD-PBE0": 0.21, "HISS": 0.14, "HSE06, relaxed": 0.19}, "barrier_eV": {"r²SCAN": 0.88, "HSE06": 0.9, "DD-PBE0": 0.92, "HISS": 0.92, "HSE06, relaxed": 0.89}, "barrier's_range_across_methods": {"eV": 0.04, "percent_of_their_mean": 5}, "zero-point_change_eV": -0.01, "other_saddles_that_slow_it": [{"over_r²SCAN's_highest_eV": {"r²SCAN": -0.06, "HSE06": -0.05, "DD-PBE0": -0.03, "HISS": -0.02}, "imaginary_wavenumber_cm⁻¹": 84, "zero-point_change_eV": -0.02, "prefactor_THz": {"100 °C": 19.0, "250 °C": 19.0, "400 °C": 18.0}}], "rates": {"100 °C": {"prefactor_THz": 22.0, "log10_of_the_rate_per_second": {"r²SCAN": 1.4, "HSE06": 1.0, "DD-PBE0": 0.8, "HISS": 0.7, "HSE06, relaxed": 1.3}, "range_in_decades": 0.7}, "250 °C": {"prefactor_THz": 23.0, "log10_of_the_rate_per_second": {"r²SCAN": 4.8, "HSE06": 4.5, "DD-PBE0": 4.3, "HISS": 4.2, "HSE06, relaxed": 4.7}, "range_in_decades": 0.5}, "400 °C": {"prefactor_THz": 23.0, "log10_of_the_rate_per_second": {"r²SCAN": 6.6, "HSE06": 6.4, "DD-PBE0": 6.3, "HISS": 6.2, "HSE06, relaxed": 6.5}, "range_in_decades": 0.4}}, "notes": ["Its rates count the other saddle given too, while the barrier and the prefactor beside them are those of r²SCAN's highest alone. A height over it is from single points at both saddles, as the search left them, with spin tested only at a narrow gap. Relaxed HSE06 takes HSE06's."]}]}, {"charge": "0", "start": {"vacant_O_site_in_the_perfect_film": {"its_metals_(and_how_many_O_each_has)": "Ga at 1.84 Å (5 O), Ga at 1.91 Å (6 O), In at 2.15 Å (6 O)", "Bader_charge_e": -1.32, "electron's_potential_energy_over_the_mean_at_O_eV": 0.38}, "trapped_electrons": {"of_the_highest_filled_level": "In with 4 O has 22% (and gains 0.63 e), Ga with 4 O has 22% (and gains 0.56 e)", "closest_of_those_metals": "In–Ga at 2.64 Å, against 3.13 in the perfect film"}}, "search": "12 relaxations at neighbouring places, 22 NEBs and 22 saddles", "ionising": "It can give electrons to the conduction band. In r²SCAN the lowest such way found has its top 0.97 eV over the start. That is only an upper bound, and has no rate, since the band lies well over its true edge at this k-point. That way is lower than any hop that was found at this charge, so in r²SCAN it would probably ionise first.", "hops": [{"hop": "the vacancy moves", "saddles_on_the_way": 3, "film's_change": {"furthest_move": "O by 3.32 Å", "move_over_0.5_Å": "1 O, 3 Ga and 1 In", "bonds_broken": "1 In–O and 3 Ga–O", "bonds_made": "2 In–O and 4 Ga–O"}, "saddle": {"its_unstable_mode_moves_most": "Ga", "moving_O's_metals": "Ga at 1.87 Å (4 O), Ga at 1.97 Å (4 O)", "atoms_within_3.5_Å_of_the_moving_O_xyz": "O 0.00 0.00 0.00; Ga 1.67 0.82 0.18; Ga -0.04 0.13 -1.96; Ga -2.11 -0.62 1.29; O 2.55 -0.79 0.81; O 1.24 -1.40 -2.26; O 1.56 1.91 1.68; O -1.70 0.87 2.35; O -1.38 -0.92 -2.70; In 0.36 0.93 3.05; O -3.23 0.48 0.29; In -1.02 2.71 -1.56; Ga 1.67 -2.14 1.92; O 1.36 -3.20 0.37", "imaginary_wavenumber_cm⁻¹": 95}, "end": {"trapped_electrons": {"in_a_bond_whose_level_is_mixed_with_r²SCAN's_highest_valence_state,_or_lies_under_it": "Ga with 3 O (and gains 0.57 e), Ga with 3 O (and gains 0.65 e)", "closest_of_those_metals": "Ga–Ga at 2.45 Å, against 3.02 in the perfect film"}, "metals_about_the_emptied_site": "InGa2"}, "end_over_the_start_eV": {"r²SCAN": -0.64, "HSE06": -0.48, "DD-PBE0": -0.45, "HISS": -0.4, "HSE06, relaxed": -0.47}, "barrier_eV": {"r²SCAN": 1.95, "HSE06": 2.14, "DD-PBE0": 2.28, "HISS": 2.57, "HSE06, relaxed": 2.13}, "barrier's_range_across_methods": {"eV": 0.62, "percent_of_their_mean": 28}, "repeats": [{"method": "Exact exchange with RPA correlation in our DFT code, on r²SCAN's orbitals, with a screening cutoff of 200 eV and at the same k-point and structures. The program warns of so coarse a mesh, but in one InGaZnO₄ cell a 2×2×2 one moved a level and two barriers by under 0.01 eV (about 1% of a barrier).", "barrier_eV": 2.17}], "zero-point_change_eV": -0.12, "other_saddles_that_slow_it": [{"over_r²SCAN's_highest_eV": {"r²SCAN": -0.06, "HSE06": 0.01, "DD-PBE0": 0.04, "HISS": 0.07}, "imaginary_wavenumber_cm⁻¹": 88, "zero-point_change_eV": -0.1, "prefactor_THz": {"100 °C": 280.0, "250 °C": 180.0, "400 °C": 150.0}}], "rates": {"100 °C": {"prefactor_THz": 250.0, "log10_of_the_rate_per_second": {"HSE06": -14.8, "DD-PBE0": -17.1, "HISS": -21.3, "HSE06, relaxed": -14.7}, "range_in_decades": 6.5}, "250 °C": {"prefactor_THz": 140.0, "log10_of_the_rate_per_second": {"HSE06": -6.7, "DD-PBE0": -8.3, "HISS": -11.3, "HSE06, relaxed": -6.7}, "range_in_decades": 4.6}, "400 °C": {"prefactor_THz": 110.0, "log10_of_the_rate_per_second": {"HSE06": -2.2, "DD-PBE0": -3.4, "HISS": -5.7, "HSE06, relaxed": -2.2}, "range_in_decades": 3.6}}, "notes": ["Its rates count the other saddle given too, while the barrier and the prefactor beside them are those of r²SCAN's highest alone. A height over it is from single points at both saddles, as the search left them, with spin tested only at a narrow gap. Relaxed HSE06 takes HSE06's.", "It has no rate in r²SCAN, where at another of its saddles the highest filled level lies over the conduction edge or within 0.3 eV of it."]}], "notes": ["Its first way out only rearranged the O about it, while its electrons stayed on the same two metals. The search went on past such minima, and counted them as its own site."]}], "note_on_the_runs": "A run of rough relaxations has up to four, with the time of all and the steps of the longest.", "run_times": ["rough r²SCAN relaxations of a search, in our DFT code, 10 runs (179 atoms): 208 to 872 s each on 4 vCPUs (AMD EPYC, Intel Xeon).", "rough r²SCAN bands, with their saddles and descents, in our DFT code, 70 runs (179 atoms): 213 to 8,126 s each on 4 vCPUs (AMD EPYC, Intel Xeon).", "rough r²SCAN bands, with their saddles and descents, in our DFT code, 45 runs (179 atoms): 212 to 3,252 s each on 8 vCPUs (AMD EPYC, Intel Xeon).", "r²SCAN saddle search and single point, in our DFT code, 5 runs (179 atoms): 184 to 1,045 s each on 8 vCPUs (AMD EPYC, Intel Xeon).", "single points in HSE06, DD-PBE0, HISS, with the search for lower states, in our DFT code, 8 runs (179 atoms): 40 to 84 s each on one H100.", "HSE06 saddle search and single point, in our DFT code, 4 runs (179 atoms): 31 to 47 s each on one H100.", "r²SCAN relaxation and single point, in our DFT code, 4 runs (179 atoms): 153 to 402 s each on 8 vCPUs (AMD EPYC, Intel Xeon).", "HSE06 relaxation and single point, in our DFT code, 4 runs (179 atoms): 23 to 32 s each on one H100.", "the whole cell's rough r²SCAN force constants, by finite differences, in our DFT code, 11 runs (179 atoms): 188 to 293 s each on one H100.", "single point with r²SCAN, then the RPA, in our DFT code, 4 runs (179 atoms): 92 to 100 s each on one H100.", "single points in r²SCAN, HSE06, DD-PBE0, HISS, with the search for lower states, in our DFT code, 10 runs (179 atoms): 40 to 112 s each on one H100."]}